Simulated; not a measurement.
{"material": "Pna2₁ BiInO₃(110) on Fm-3m CaSe(100)", "family": "junctions of semiconductors and insulators", "design": {"substrate": "CaSe", "film": "BiInO3", "fit": 1}, "method": "One abrupt interface between two stoichiometric slabs in vacuum, at 0 K, with the film strained to the substrate. Indices are on the axes of each space group's standard setting. Each crystal was relaxed beforehand in r²SCAN+rVV10 in VASP. The learned potential PET-MAD ranked its faces and endings, and with D3 chose the arrangement, and but for magnetic metals and some other magnets set the film's thinning and inner displacements and each slab's far face, which DFT holds as they are. r²SCAN+rVV10 in our DFT code (PAW, 480 eV, dipole correction) relaxed up to 6 Å on each side of the interface, and the same atoms of each slab alone, for up to three pairs of endings. The values are those of the pair with the highest work of separation less the cost of its two cuts, which is the potential's less what the bare slabs gain in DFT. Band edges are those of the unstrained bulk crystals in HSE06, plus any spin–orbit shift, lined up by the atoms' potentials in each slab's middle, and followed to the interface along any field there. The spin–orbit shifts of BiInO₃ are HSE06's own, on that build. They're how far the whole zone's edges move, against the mean potential, when the coupling is turned on. The spin–orbit shifts of CaSe are from r²SCAN in VASP.", "check_against_measurements": {"summary": "The valence offsets were compared with published measurements on 103 pairs, whatever face was measured, and the conduction offsets on 40, many of them derived from measured gaps. They were 0.91 and 0.93 eV off (root mean square). Half of the valence offsets were within 0.38 eV, but 19 missed by over 1 eV, and the worst by 3.9 eV. Sorted afterwards, those with a face that is said to be made neutral by a partly filled plane, or with a warning of a field, did no better than predicting no change, and those with a gap of over 6 eV were about 1.2 eV off. The work and the dipole are unchecked. About a fifth of the library was added after this comparison: most of its magnets, ordered alloys and semimetals, every crystal of over 24 atoms, and those with Pr, Nd or a noble gas.", "properties": {"valence offset": {"bar": "missed, with a mean error in a change of 0.92 eV, against a bar of 0.35 and 1.76 for predicting no change", "least_change_taken_as_resolved": "0.95 eV"}, "conduction offset": {"bar": "missed, with a mean error in a change of 0.70 eV, against a bar of 0.35 and 1.42 for predicting no change", "least_change_taken_as_resolved": "0.95 eV"}}}, "known_limit": "Our DFT code often warns that a k-mesh, which is shifted off Γ, lacks the crystal's symmetry. For 107 bulk crystals with that warning, the HSE06 gaps were within 0.1 eV of VASP's. Its effect on the slabs is untested.", "warnings": ["Nothing tests how far the two crystals would react in time, or whether this interface could be grown. Other faces, endings or oxygen contents can give very different values."], "caution": "Some of these results are doubtful; see the notes after them.", "substrate": {"formula": "CaSe", "space_group": "Fm-3m", "lattice_lengths_A": [5.92, 5.92, 5.92], "face": "(100)", "cells_in_the_ending": 1, "outer_planes_before_relaxing": "CaSe, CaSe at 3.0 Å", "on_the_relaxed_bare_face": "each element's outermost atom lies at a depth of 0.0 Å for Se and 0.1 Å for Ca", "hse06_gap_eV": 2.85, "r2scan_rvv10_gap_without_spin_orbit_coupling_eV": 2.46, "spin_orbit_coupling_included": true, "bare_ionisation_energy_eV": 5.04, "bare_electron_affinity_eV": 2.19}, "film": {"formula": "BiInO3", "space_group": "Pna2_1", "lattice_lengths_A": [5.972, 5.618, 8.322], "face": "(110)", "cells_in_the_ending": 1, "outer_planes_before_relaxing": "Bi₂O₂, O₂ at 1.4 Å, O₂ at 1.7 Å, In₄O at 2.1 Å (the cut goes through a plane of Bi₄O₄, and leaves it partly filled, with Bi₂O₂)", "on_the_relaxed_bare_face": "each element's outermost atom lies at a depth of 0.0 Å for O, 0.0 Å for Bi and 1.9 Å for In", "note": "The lattice lengths are the unstrained crystal's, and the bare levels the strained film's.", "hse06_gap_eV": 3.68, "r2scan_rvv10_gap_without_spin_orbit_coupling_eV": 3.42, "spin_orbit_coupling_included": true, "bare_ionisation_energy_eV": 5.97, "bare_electron_affinity_eV": 2.29}, "fit": "1 cell of BiInO₃(110) on 4 of CaSe(100), with [001] along [011], in 70.1 Å² and 156 atoms; the film is strained by +2.1% and +0.6% in the plane and −0.9% along its normal", "values": {"valence_offset_eV": -1.19, "conduction_offset_eV": -0.36, "work_of_separation_J_per_m2": 0.63, "shortest_distance_across_A": 2.26, "interface_dipole_eV": -0.26, "alignment": "staggered (type II), with the lower conduction edge in BiInO₃ and the higher valence edge in CaSe"}, "standard_errors": {}, "definitions": {"valence_offset_eV": "The film's valence edge less the substrate's.", "conduction_offset_eV": "The film's conduction edge less the substrate's.", "work_of_separation_J_per_m2": "The energy to part the interface into two relaxed slabs, with the film still strained.", "shortest_distance_across_A": "The shortest distance between an atom of the substrate and one of the film.", "interface_dipole_eV": "How far joining raises the film's levels against the substrate's, from where a common vacuum level puts them."}, "search": ["the learned potential PET-MAD, with D3's dispersion, relaxed 30 placings of 3 pairs of endings, and has a work of separation of 0.65 J/m² for this one", "CaSe ends, before relaxing and in one cell of its face, in CaSe, CaSe at 3.0 Å", "BiInO₃ ends, before relaxing and in one cell of its face, in Bi₂O₂, O₂ at 1.4 Å, O₂ at 1.7 Å, In₄O at 2.1 Å (the cut goes through a plane of Bi₄O₄, and leaves it partly filled, with Bi₂O₂)"], "other_endings": ["in the same DFT with BiInO₃ ending in another arrangement of the same planes, which ranks 0.03 J/m² behind: valence offset −1.52 eV, conduction offset −0.69 eV, dipole −0.27 eV and work of separation 0.69 J/m², with a bare ionisation energy of 6.29 eV for BiInO₃ and O–Ca nearest across (its joined cell's furthest atom, of O, moved 0.55 Å)", "in the same DFT with BiInO₃ ending in BiO₂, Bi at 0.5 Å, O₂ at 1.6 Å, O₂ at 1.9 Å (the cut goes through a plane of Bi₂O₄, and leaves it partly filled, with BiO₂), which ranks 0.14 J/m² behind: valence offset −1.19 eV, conduction offset −0.36 eV, dipole −0.02 eV and work of separation 0.53 J/m², with a bare ionisation energy of 6.21 eV for BiInO₃ and O–Ca nearest across (its joined cell's furthest atom, of O, moved 0.64 Å)"], "bonding": "shortest distance across 2.26 Å (O–Ca, the film's atom first); contacts within 1.17 times their covalent radii and 0.7 Å of both atoms' shortest: O–Ca 2.9 per nm² at 2.26 Å, Bi–Se 2.9 per nm² at 2.82–3.10 Å", "structure": {"cell_A": [[8.373, 0.0, 0.0], [0.0, 8.373, 0.0], [0.0, 0.0, 53.76]], "symbols": "Ca Se Ca Se Ca Se Ca Se Ca Se Ca Se Ca Se Ca Se Ca Se Ca Se Ca Se Ca Se Ca Se Ca Se Ca Se Ca Se Ca Se Ca Se Ca Se Ca Se Ca Se Ca Se Ca Se Ca Se Ca Se Ca Se Ca Se Ca Se O O Bi Bi O O O O In In In In O O O O Bi Bi O O O O Bi Bi O O O O In In In In O O O O Bi Bi O O O O Bi Bi O O O O In In In In O O O O Bi Bi O O O O Bi Bi O O O O In In In In O O O O Bi Bi O O O O Bi Bi O O O O In In In In O O O O Bi Bi O O", "substrate_atoms": 56, "positions_from_the_learned_potential_A": [[0.0, 8.37, 6.74], [2.09, 2.09, 6.62], [2.09, 2.09, 9.59], [8.37, 8.37, 9.63], [0.0, 0.0, 12.57], [2.09, 2.09, 12.57], [2.09, 2.09, 15.53], [0.0, 0.0, 15.53], [0.0, 0.0, 18.49], [2.09, 2.09, 18.49], [2.1, 2.13, 21.43], [0.0, 0.01, 21.39], [8.29, 8.34, 24.22], [2.1, 2.01, 24.43], [0.0, 4.19, 6.74], [2.09, 6.28, 6.62], [2.09, 6.28, 9.59], [8.37, 4.19, 9.63], [0.0, 4.19, 12.57], [2.09, 6.28, 12.57], [2.09, 6.28, 15.53], [0.0, 4.19, 15.53], [0.0, 4.19, 18.49], [2.09, 6.28, 18.49], [2.1, 6.25, 21.43], [0.02, 4.18, 21.49], [8.31, 4.21, 24.67], [2.1, 6.37, 24.32], [4.19, 8.37, 6.74], [6.28, 2.09, 6.62], [6.28, 2.09, 9.59], [4.18, 8.37, 9.63], [4.19, 0.0, 12.57], [6.28, 2.09, 12.57], [6.28, 2.09, 15.53], [4.19, 0.0, 15.53], [4.19, 0.0, 18.49], [6.28, 2.09, 18.49], [6.28, 2.14, 21.5], [4.19, 0.01, 21.4], [4.28, 8.33, 24.23], [6.28, 2.06, 24.45], [4.19, 4.19, 6.74], [6.28, 6.28, 6.62], [6.28, 6.28, 9.59], [4.18, 4.19, 9.63], [4.19, 4.19, 12.57], [6.28, 6.28, 12.57], [6.28, 6.28, 15.53], [4.19, 4.19, 15.53], [4.19, 4.19, 18.49], [6.28, 6.28, 18.49], [6.28, 6.23, 21.47], [4.18, 4.18, 21.48], [4.25, 4.21, 24.66], [6.29, 6.29, 24.4], [7.78, 3.49, 47.14], [5.02, 4.2, 46.96], [6.72, 5.3, 47.12], [6.53, 1.59, 46.81], [0.02, 1.17, 45.9], [6.21, 7.82, 45.95], [3.66, 1.31, 45.42], [2.12, 3.97, 45.16], [0.18, 3.32, 45.18], [4.27, 7.68, 45.11], [8.27, 7.63, 45.05], [4.17, 3.46, 45.23], [6.24, 2.59, 44.94], [7.71, 5.51, 45.15], [2.0, 7.38, 44.63], [4.25, 5.66, 44.47], [2.32, 5.47, 43.49], [2.5, 1.27, 43.47], [7.61, 8.14, 43.12], [4.31, 0.06, 43.09], [8.37, 2.85, 43.12], [3.77, 3.07, 43.09], [6.48, 1.74, 42.85], [6.44, 5.86, 42.72], [0.03, 5.72, 41.8], [6.23, 3.95, 41.65], [3.55, 5.75, 41.49], [2.04, 0.1, 41.36], [0.01, 7.85, 41.1], [4.19, 3.64, 41.1], [0.01, 3.65, 41.08], [4.19, 7.82, 41.09], [6.22, 7.19, 40.82], [7.75, 1.54, 40.69], [2.04, 3.41, 40.43], [4.26, 1.58, 40.4], [2.33, 1.43, 39.33], [2.34, 5.58, 39.31], [7.74, 4.2, 39.1], [4.27, 4.51, 39.08], [0.08, 7.23, 39.04], [3.53, 7.54, 39.03], [6.54, 6.14, 38.82], [6.52, 1.91, 38.79], [0.07, 1.78, 37.72], [6.22, 8.33, 37.69], [3.55, 1.81, 37.44], [2.04, 4.54, 37.31], [0.01, 3.91, 37.04], [4.19, 8.08, 37.04], [0.01, 8.09, 37.03], [4.19, 3.89, 37.03], [6.22, 3.26, 36.77], [7.75, 5.98, 36.64], [2.04, 7.85, 36.37], [4.26, 6.02, 36.34], [2.33, 5.87, 35.27], [2.34, 1.65, 35.26], [7.74, 0.27, 35.05], [4.27, 0.58, 35.03], [0.08, 3.3, 34.99], [3.53, 3.6, 34.97], [6.54, 2.2, 34.77], [6.52, 6.35, 34.74], [0.07, 6.22, 33.67], [6.22, 4.4, 33.64], [3.55, 6.26, 33.38], [2.04, 0.61, 33.25], [0.01, 8.36, 32.99], [4.19, 4.15, 32.99], [0.01, 4.16, 32.98], [4.19, 8.33, 32.98], [6.22, 7.7, 32.72], [7.75, 2.05, 32.59], [2.05, 3.94, 32.32], [4.25, 2.1, 32.3], [2.37, 1.94, 31.23], [2.34, 6.0, 31.21], [7.8, 4.76, 31.0], [4.28, 5.02, 30.98], [0.07, 7.71, 30.99], [3.49, 8.08, 30.98], [6.53, 6.6, 30.78], [6.48, 2.42, 30.54], [0.05, 2.25, 29.46], [6.24, 0.42, 29.45], [3.7, 2.27, 29.31], [2.05, 4.87, 29.19], [8.24, 4.46, 28.83], [4.14, 0.17, 29.04], [0.06, 0.18, 29.05], [4.28, 4.45, 28.85], [6.24, 3.9, 28.86], [8.28, 6.58, 28.35], [2.04, 0.07, 28.22], [4.1, 6.59, 28.31], [2.04, 6.35, 27.44], [2.11, 2.6, 27.18], [0.56, 4.05, 26.85], [3.6, 4.06, 26.84]], "relaxed_positions_A": [[0.0, 8.37, 6.74], [2.09, 2.09, 6.62], [2.09, 2.09, 9.59], [8.37, 8.37, 9.63], [0.0, 0.0, 12.57], [2.09, 2.09, 12.57], [2.09, 2.09, 15.53], [0.0, 0.0, 15.53], [0.0, 0.0, 18.49], [2.09, 2.09, 18.49], [2.1, 2.12, 21.41], [0.0, 0.01, 21.41], [8.3, 8.33, 24.26], [2.11, 1.99, 24.44], [0.0, 4.19, 6.74], [2.09, 6.28, 6.62], [2.09, 6.28, 9.59], [8.37, 4.19, 9.63], [0.0, 4.19, 12.57], [2.09, 6.28, 12.57], [2.09, 6.28, 15.53], [0.0, 4.19, 15.53], [0.0, 4.19, 18.49], [2.09, 6.28, 18.49], [2.1, 6.25, 21.42], [0.01, 4.17, 21.49], [8.32, 4.2, 24.66], [2.1, 6.34, 24.3], [4.19, 8.37, 6.74], [6.28, 2.09, 6.62], [6.28, 2.09, 9.59], [4.18, 8.37, 9.63], [4.19, 0.0, 12.57], [6.28, 2.09, 12.57], [6.28, 2.09, 15.53], [4.19, 0.0, 15.53], [4.19, 0.0, 18.49], [6.28, 2.09, 18.49], [6.28, 2.12, 21.5], [4.19, 0.01, 21.41], [4.28, 8.32, 24.25], [6.28, 2.03, 24.5], [4.19, 4.19, 6.74], [6.28, 6.28, 6.62], [6.28, 6.28, 9.59], [4.18, 4.19, 9.63], [4.19, 4.19, 12.57], [6.28, 6.28, 12.57], [6.28, 6.28, 15.53], [4.19, 4.19, 15.53], [4.19, 4.19, 18.49], [6.28, 6.28, 18.49], [6.28, 6.23, 21.48], [4.18, 4.17, 21.49], [4.25, 4.2, 24.66], [6.29, 6.29, 24.46], [7.78, 3.49, 47.1], [5.02, 4.2, 46.92], [6.72, 5.3, 47.09], [6.53, 1.59, 46.78], [0.02, 1.17, 45.87], [6.2, 7.82, 45.92], [3.66, 1.31, 45.39], [2.12, 3.97, 45.12], [0.18, 3.33, 45.15], [4.27, 7.69, 45.08], [8.27, 7.63, 45.01], [4.17, 3.46, 45.2], [6.24, 2.6, 44.91], [7.71, 5.51, 45.12], [1.99, 7.38, 44.6], [4.25, 5.67, 44.43], [2.32, 5.47, 43.46], [2.5, 1.28, 43.43], [7.61, 8.14, 43.09], [4.31, 0.06, 43.06], [8.37, 2.85, 43.09], [3.77, 3.08, 43.06], [6.48, 1.74, 42.81], [6.44, 5.87, 42.69], [0.03, 5.72, 41.77], [6.23, 3.95, 41.61], [3.55, 5.75, 41.46], [2.04, 0.1, 41.33], [0.01, 7.85, 41.06], [4.19, 3.64, 41.06], [0.01, 3.65, 41.05], [4.19, 7.82, 41.05], [6.22, 7.19, 40.79], [7.75, 1.54, 40.66], [2.04, 3.41, 40.39], [4.26, 1.59, 40.36], [2.33, 1.43, 39.29], [2.34, 5.58, 39.28], [7.74, 4.2, 39.07], [4.27, 4.51, 39.05], [0.08, 7.24, 39.01], [3.53, 7.54, 38.99], [6.54, 6.14, 38.79], [6.52, 1.92, 38.76], [0.07, 1.78, 37.69], [6.22, 8.33, 37.66], [3.55, 1.82, 37.4], [2.04, 4.54, 37.27], [0.01, 3.92, 37.01], [4.19, 8.08, 37.01], [0.01, 8.09, 36.99], [4.19, 3.89, 37.0], [6.22, 3.26, 36.74], [7.75, 5.98, 36.61], [2.04, 7.86, 36.34], [4.26, 6.03, 36.31], [2.33, 5.87, 35.24], [2.34, 1.65, 35.22], [7.74, 0.27, 35.02], [4.27, 0.58, 35.0], [0.08, 3.3, 34.96], [3.53, 3.61, 34.94], [6.54, 2.21, 34.73], [6.52, 6.36, 34.71], [0.07, 6.22, 33.63], [6.22, 4.4, 33.6], [3.55, 6.26, 33.35], [2.04, 0.61, 33.22], [0.01, 8.36, 32.96], [4.19, 4.15, 32.96], [0.01, 4.16, 32.94], [4.19, 8.33, 32.94], [6.22, 7.7, 32.68], [7.75, 2.05, 32.55], [2.05, 3.96, 32.29], [4.24, 2.1, 32.28], [2.38, 1.94, 31.19], [2.34, 6.0, 31.17], [7.82, 4.8, 30.97], [4.28, 5.02, 30.95], [0.05, 7.74, 30.95], [3.48, 8.1, 30.95], [6.54, 6.61, 30.76], [6.47, 2.39, 30.5], [0.04, 2.25, 29.43], [6.23, 0.43, 29.4], [3.71, 2.27, 29.29], [2.04, 4.86, 29.18], [8.23, 4.47, 28.81], [4.13, 0.17, 29.0], [0.04, 0.18, 28.99], [4.28, 4.46, 28.83], [6.24, 3.89, 28.84], [8.27, 6.58, 28.32], [2.03, 0.07, 28.19], [4.1, 6.58, 28.28], [2.04, 6.34, 27.4], [2.09, 2.62, 27.19], [0.55, 4.07, 26.83], [3.6, 4.07, 26.83]], "largest_force_eV_per_A": 0.065}, "notes_on_the_results": {"warnings": ["BiInO₃'s bare levels, and so the dipole, are those of its partly filled plane, and may be far from a real surface's. So may the line-up, where the crystals hardly bond.", "The comparison with measurements had no search of the whole zone, and took every spin–orbit shift from r²SCAN, so it doesn't test how the edges of BiInO₃ are found here."]}, "run_times": ["structure search with the learned potential PET-MAD and D3 (156 atoms): 541 s on 16 vCPUs (AMD EPYC).", "r²SCAN+rVV10 potentials and edges of a bulk crystal in our DFT code, 2 runs (2 to 20 atoms): 9 to 10 s each on 16 vCPUs (AMD EPYC).", "HSE06 band edges of a bulk crystal in our DFT code (2 atoms): 5 s on 16 vCPUs (AMD EPYC).", "HSE06 band edges of a bulk crystal in our DFT code (20 atoms): 13 s on 60 vCPUs (AMD EPYC).", "r²SCAN+rVV10 relaxation of a slab in our DFT code, 7 runs (56 to 156 atoms): 44 to 656 s each on 16 vCPUs (AMD EPYC, Intel Xeon).", "r²SCAN+rVV10 single point of a slab in our DFT code, 7 runs (56 to 156 atoms): 93 to 680 s each on 16 vCPUs (AMD EPYC, Intel Xeon).", "HSE06 band edges of CaSe, at listed points and over the zone, in our DFT code (2 atoms): 10 s on 16 vCPUs (Intel Xeon).", "HSE06 band edges of BiInO₃, at listed points and over the zone, in our DFT code (20 atoms): 39 s on 16 vCPUs (Intel Xeon).", "HSE06 band edges of BiInO₃ over the zone, without and with spin–orbit coupling, each started from r²SCAN, in our DFT code (20 atoms): 426 s on 16 vCPUs (Intel Xeon)."]}